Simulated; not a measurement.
{"reaction": "TaH3I2 + SiH4 → TaH4I + SiH3I", "what": "Exchange of ligands in the gas: I on Ta changes places with H on the Si of SiH4.", "about": "One reaction of two uncharged molecules in the gas. The first is a precursor for atomic layer or chemical vapour deposition, a fragment of one or the product of its earlier exchanges, and the other a co-reactant, etchant, by-product or radical that it may meet. Such reactions run where doses overlap, and are only analogues of those on a surface. The reaction was listed by rule, so the same pair may react faster in another way, and its molecules may never have been made. Each is taken as a monomer, though some, such as BH3 and many of Al's, dimerise. Formulas show which atoms are joined, and no multiple bonds.", "method": {"program": "PySCF 2.15.1, in Gaussian basis sets with density fitting. Elements beyond Kr have scalar-relativistic core potentials, and lighter ones no relativity.", "search": "The learned potential OrbMol-v2 searched each molecule's shapes, conformers and spins. It sought the path from random guesses with the bonds half made, and by drawing the free molecules together, and followed each saddle down on both sides. Isomers of one complex are taken to interconvert freely.", "structures": "The lowest few forms of each molecule and the lowest path's saddles were relaxed in ωB97X-D3(BJ), in def2-TZVP with def2-SVP on C and H. So were that path's intermediates, and the reactants' complex and the deepest one where the potential binds them by over 34 kJ/mol, in one whole spin. That functional also gave the harmonic vibrations (by finite differences), the dipoles, the Mayer bond orders and the Hirshfeld charges, whose free atoms are spherical, spin-restricted Hartree–Fock ones.", "energies": "Single points on those structures in def2-TZVPD, with no counterpoise correction. ωB97M-V is the main method, and each molecule has the spin that is lowest in it. Open shells are unrestricted, and so is a singlet saddle, pair's complex or molecule with a partly filled d shell, where ωB97X-D3(BJ) finds that lower. Those states were tested for stability only in that functional, from which the others start. The d⁰ molecules of Cr, Ru and Os were tested too, unless a doubt says otherwise, but are taken as open shells only where all four functionals prefer that by 8 kJ/mol or more, since exact exchange favours it. Other singlet molecules are restricted and untested. r²SCAN has no exact exchange, and usually puts barriers too low. Spin–orbit coupling is left out, but for the levels of free O, OH and halogen atoms, which are from separate first-order PBE0 runs in our DFT code.", "CCSD(T)": "On restricted Hartree–Fock orbitals with a frozen core, in def2-TZVPP, plus MP2's change on going to def2-QZVPP. It isn't extrapolated to a complete basis. Transition metals' outer s and p shells, and the d shells of Ga to Br and In to I, are correlated in these valence bases with no counterpoise correction, which overbinds their saddles and complexes (by up to 26 kJ/mol, or 39%, in a few tests in MP2).", "thermal_terms": "Ideal gases at 1 bar, of rigid rotors with unscaled harmonic vibrations, each in one conformer. The entropy of modes under about 100 cm⁻¹ is damped by Grimme's formula. All the methods share these terms.", "rates": "Transition-state theory from the free reactants over each saddle, with Eckart's tunnelling. That is in series with their meeting, as hard spheres 5 Å across, and with the products' parting, by detailed balance with such a meeting (or for a single product, with its falling apart at kT/h). They're forward rates, in the limit of high pressure, with any complex in a steady state. An error of 10 kJ/mol changes one eightfold at 300 °C. The shared entropies' error can be tenfold too, and isn't in the spread."}, "known_errors": ["Against measurements on small molecules, ωB97M-V missed three of our five marks. Its reaction enthalpies are off by 7 kJ/mol on average (8%) in 27 cases with no transition metal, which passed, and by 20 (24%) in 14 with one, which missed. Its 16 rates of abstraction are off threefold on average, which passed. Its 12 other rates are off twentyfold, and their changes between like cases by 106%, which missed. The worst are its only two of transition metals: Ti(NMe2)4 with NH3 is ten million times too slow, for no known reason, and Fe(CO)4 with H2, which changes spin, 20,000 times too fast. Its 20 activation energies are off by 7 kJ/mol (42%), which missed. In that order CCSD(T), which lacks that Ti case, is off by 6%, 16%, elevenfold, eightfold and 21%. Four more cases have no calculated rate. Nearly all the rates are of silanes and germanes, and none is of Mo, W, Ru, Rh or Ir, nor of an exchange between centres, a silylation, an addition to an oxo or a transfer of O.", "In 47 random cases with a rate, most of them small, a separate search from other random starts gave one over ten times higher in 1 (2%), by 300,000 times, and over ten times lower in 2.", "DFT refines only the potential's lowest saddle for a stage, unless that fails. "], "molecules": {"TaH3I2": {"spin": "singlet", "reacting_bonds": ["Ta–I 2.59 Å, order 1.25"], "charges_e": ["Ta +0.38"], "dipole_D": 1.71, "symmetry_number": 2}, "SiH4": {"spin": "singlet", "reacting_bonds": ["Si–H 1.48 Å, order 0.96"], "charges_e": ["Si +0.29"], "dipole_D": 0.0, "symmetry_number": 12}, "TaH4I": {"spin": "singlet", "reacting_bonds": ["Ta–H 1.75 Å, order 0.97"], "charges_e": ["Ta +0.52"], "dipole_D": 1.76, "symmetry_number": 4}, "SiH3I": {"spin": "singlet", "reacting_bonds": ["Si–I 2.42 Å, order 1.14"], "charges_e": ["Si +0.28"], "dipole_D": 1.18, "symmetry_number": 3}}, "reaction_enthalpy_at_298_K_kJ_mol": {"ωB97M-V": 108.2, "PW6B95-D3(BJ)": 119.5, "PBE0-D3(BJ)": 116.9, "r²SCAN-D4": 121.3, "CCSD(T)": 132.0, "range": "23.8 kJ/mol, 20% of their mean size", "signs": "agree"}, "of_which_zero_point_kJ_mol": -3.8, "reaction_entropy_at_298_K_J_mol_K": 13.0, "ωB97M-V_reaction_free_energy_at_1_bar_kJ_mol": {"100 °C": 102.9, "200 °C": 100.8, "300 °C": 98.4, "400 °C": 95.9}, "paths": [{"whole_spin": "singlet", "tries": 192, "path": "The lowest that one search found. A lower one may exist.", "another_search": "Those tries were in two searches, and the other's path is 1.6 powers of ten slower at 300 °C in ωB97M-V.", "stages": [{"saddle_between": "the reactants' complex and the products' complex, by descents in DFT", "imaginary_mode_cm-1": "243i", "enthalpy_over_the_free_reactants_at_298_K_kJ_mol": {"ωB97M-V": 53.7, "PW6B95-D3(BJ)": 36.7, "PBE0-D3(BJ)": 34.0, "r²SCAN-D4": 48.0, "CCSD(T)": 50.0, "range": "19.7 kJ/mol, 44% of their mean size", "signs": "agree"}, "of_which_zero_point_kJ_mol": 15.6, "entropy_at_298_K_J_mol_K": -171.4, "parting": ["Ta–I 2.80 Å, order 0.63", "Si–H 1.63 Å, order 0.51"], "forming": ["Ta–H 1.87 Å, order 0.40", "Si–I 2.75 Å, order 0.63"], "other_bonds_between_the_two": ["Ta–Si 2.65 Å, order 0.44", "Ta–H 2.06 Å, order 0.22"], "charge_on_the_first_reactants_atoms_e": -0.14, "structure_Å": "Ta 0.00 0.00 0.00; H 0.57 -1.57 0.47; H 1.02 -0.79 -1.16; H 1.01 1.12 -0.88; I -2.26 -0.04 -1.29; I -0.67 -0.22 2.71; Si 1.59 1.08 1.83; H 2.23 2.40 1.64; H 2.19 0.54 3.07; H 0.38 1.61 0.87; H 1.91 0.01 0.76"}], "lowest_complexes_found": [{"what": "the products' complex", "enthalpy_over_the_free_reactants_at_298_K_kJ_mol": {"ωB97M-V": 43.3, "PW6B95-D3(BJ)": 27.3, "PBE0-D3(BJ)": 23.2, "r²SCAN-D4": 39.3, "range": "20.1 kJ/mol, 60% of their mean size", "signs": "agree"}, "entropy_at_298_K_J_mol_K": -162.7, "parting": ["Ta–I 2.88 Å, order 0.45", "Si–H 1.83 Å, order 0.33"], "forming": ["Ta–H 1.80 Å, order 0.59", "Si–I 2.49 Å, order 0.96"], "other_bonds_between_the_two": ["Ta–Si 2.67 Å, order 0.42", "Ta–H 1.99 Å, order 0.26"], "charge_on_the_first_reactants_atoms_e": -0.07}]}], "rates": {"°C": [100, 200, 300, 400], "log10_rate_constant_cm3_per_molecule_and_s": {"ωB97M-V": [-24.1, -21.3, -20.0, -19.2], "PW6B95-D3(BJ)": [-25.7, -22.0, -19.6, -18.2], "PBE0-D3(BJ)": [-25.3, -21.7, -19.4, -18.0], "r²SCAN-D4": [-25.9, -22.2, -19.9, -18.8], "CCSD(T)": [-27.4, -23.4, -20.7, -19.2], "range": [3.3, 2.1, 1.3, 1.2]}, "ωB97M-V_log10_chance_per_collision": [-14.7, -12.0, -10.7, -9.9], "ωB97M-V_limited_at_300_°C_by": "a saddle", "ωB97M-V_tunnelling_factor_at_the_highest_saddle": [1.0, 1.0, 1.0, 1.0]}, "run_times": ["search over shapes, conformers and spins, with the learned potential OrbMol-v2, 4 runs (5 to 6 atoms): 13 to 18 s each on 4 vCPUs (AMD EPYC, Intel Xeon).", "ωB97X-D3(BJ) relaxations and vibrations, and single points in four functionals, in PySCF, 3 runs (6 atoms): 102 to 267 s each on 8 vCPUs (AMD EPYC, Intel Xeon).", "search for forms with the ligands in other places, with the learned potential OrbMol-v2, 2 runs (6 atoms): 24 to 30 s each on 4 vCPUs (AMD EPYC).", "ωB97X-D3(BJ) relaxations and vibrations, and single points in four functionals, in PySCF, 3 runs (5 to 6 atoms): 24 to 125 s each on 4 vCPUs (AMD EPYC, Intel Xeon).", "search for a reaction's path, with the learned potential OrbMol-v2, 2 runs (11 atoms): 154 to 468 s each on 16 vCPUs (AMD EPYC, Intel Xeon).", "ωB97X-D3(BJ) saddle search and vibrations, and single points in four functionals, in PySCF, 2 runs (11 atoms): 1,284 to 2,263 s each on 8 vCPUs (AMD EPYC).", "ωB97X-D3(BJ) relaxation of a complex, its vibrations, and single points in four functionals, in PySCF, 2 runs (11 atoms): 443 to 1,085 s each on 8 vCPUs (AMD EPYC).", "CCSD(T) in a triple-zeta basis, and MP2 in that and a quadruple-zeta one, in PySCF, 2 runs (11 atoms): 1,292 to 2,750 s each on 16 vCPUs (AMD EPYC, Intel Xeon).", "CCSD(T) in a triple-zeta basis, and MP2 in that and a quadruple-zeta one, in PySCF, 2 runs (6 atoms): 143 to 544 s each on 8 vCPUs (AMD EPYC, Intel Xeon).", "CCSD(T) in a triple-zeta basis, and MP2 in that and a quadruple-zeta one, in PySCF, 2 runs (5 atoms): 38 to 39 s each on 4 vCPUs (AMD EPYC)."]}